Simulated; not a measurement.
{"formula": "Cs10CaSn12", "space_group": "I-43m", "property": "elastic stiffness", "method": {"name": "r²SCAN, from the stresses under strains of about 1% with the atoms relaxed, at 0 K", "program": "dft", "known_error": "In our tests of r²SCAN on semiconductors and insulators without moments, the bulk modulus was typically 6% from the measured one (167 crystals), and the shear modulus 4%, mostly too high (57)."}, "notes": ["The constants are the independent ones, in Voigt's notation.", "The first three moduli are a polycrystal's, as Hill's means of Reuss's and Voigt's bounds, and they give the sound speeds and the Debye temperature. The hydrostatic bulk modulus is a single crystal's, in the limit of zero pressure. The minimum conductivity is Cahill's estimate of what vibrations alone would carry in the same solid fully disordered, at high temperature, and isn't the crystal's.", "An elastically stable crystal can still have unstable vibrations.", "The values leave out spin–orbit coupling.", "The remaining notes are on the crystal's structure and ground state.", "The gap in r²SCAN is typically 20 to 30% too narrow, by our tests."], "structure": {"cell": {"a": 12.784}, "sites": [["Cs", "8c", 0.2063, 0.2063, 0.2063], ["Cs", "12d", 0.25, 0.5, 0], ["Ca", "2a", 0, 0, 0], ["Sn", "24g", 0.0805, 0.0805, 0.7524]], "relaxed_in": "r²SCAN", "starting_structure": "a guess, made by putting other elements into another crystal's structure, and relaxing or resizing it with learned potentials"}, "values": {"bulk_modulus_GPa": 15.7, "shear_modulus_GPa": 8.3, "young_modulus_GPa": 21.1, "poisson_ratio": 0.28, "elastically_stable": true, "elastic_constants_GPa": {"C11": 23.4, "C12": 11.8, "C44": 10.5}, "density_g_per_cm3": 4.44, "hydrostatic_bulk_modulus_GPa": 15.7, "bulk_modulus_bounds_GPa": [15.7, 15.7], "shear_modulus_bounds_GPa": [7.9, 8.6], "universal_anisotropy_index": 0.45, "bulk_over_shear_modulus": 1.9, "young_moduli_along_x_y_z_GPa": [15.5, 15.5, 15.5], "linear_compressibilities_along_x_y_z_per_TPa": [21.3, 21.3, 21.3], "longitudinal_sound_speed_km_per_s": 2.45, "transverse_sound_speed_km_per_s": 1.36, "mean_sound_speed_km_per_s": 1.52, "debye_temperature_K": 127, "minimum_lattice_thermal_conductivity_W_per_m_K": 0.23}, "ground_state": {"method": "r²SCAN", "program": "dft", "energy_above_hull_meV_per_atom": 12, "magnetic_order": "none"}, "run_times": {"this_property": ["r²SCAN relaxation in a fixed cell for the elastic constants, 3 runs (23 atoms, 3×3×3 k-mesh): from 17 s (2 steps) to 65 s (5 steps) on 16 vCPUs (Intel Xeon), summing to 2.4 min."]}}